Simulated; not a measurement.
{"film": "amorphous In–Ga–Zn oxide (In:Ga:Zn = 5:1:6)", "defect": "an added H₂ molecule", "series": "H₂ molecules in amorphous In–Ga–Zn oxide (In:Ga:Zn = 5:1:6), from site to site", "method": "Plane-wave PAW DFT in our DFT code, at the one k-point (¼, ¼, ¼) and at the film's own fixed lattice. r²SCAN found the structures, with the middle of a smooth cutoff at 330 eV in the searches and then at 540 eV. HSE06, DD-PBE0 and HISS are single points at those structures, at 510 eV. DD-PBE0 has 1/ε∞ = 0.256 of exact exchange, by the film's calculated ε∞, and HISS is a double range-separated hybrid. An even number of electrons was relaxed without spin, and then tested for a lower magnetic state in r²SCAN, but in the hybrids only at saddles with a narrow gap. \"HSE06, relaxed\" is no single point, but has each structure converged again in HSE06. At each charge DFT relaxed starting structures about the site, and for a full shell that stayed there a learned potential proposed more. The lowest form at the site was taken, which needn't be the lowest in the cell. Where hops were searched, it then settled, step by step, into any lower minimum that it reaches with its electrons kept, either over less than 0.2 eV or, if that minimum is no hop away, by a way no higher than its lowest hop. Values are for the settled form unless they say otherwise. Only intact H₂ was searched, and a split pair may lie lower. Its turning is treated as a harmonic vibration, which is crude in a wide void. A hop moves an O or H by over 1.5 Å to another site, or changes what an H is bonded to. It keeps any trapped electrons at every minimum and saddle on its way, and in r²SCAN has a barrier back of at least 0.15 eV. Its barrier is r²SCAN's highest saddle over the start, with no zero-point energy or correction for images. Where it has several, those within 0.1 eV of that one were tested too, and some lower ones, as where its prefactor is large. Its rate adds the waiting time over any of them that lengthens the wait by a quarter or more in some method. An untested one may still be the slowest. A rate is along that one way, and counts no time in any minimum but the start. A hop's end may fall further. A single hop may be undone, so these aren't the activation energies of diffusion. Climbing-image nudged elastic bands (NEBs) ran towards the likeliest neighbouring minima. A saddle was sought at each hump, and any that converged was relaxed down both sides, until saddles, or NEBs with no hump, joined the two ends, or a few rounds had run. The lowest hops found are given, with each sort of end in turn. Rates are from harmonic transition-state theory with quantum modes and no thermal expansion, times Skodje and Truhlar's tunnelling factor for a parabolic barrier. A prefactor is one saddle's rate divided by exp(−barrier/kT), so it includes the zero-point energy, which the barrier leaves out. Every method's rate has r²SCAN's prefactor, in which any other mode within 15 cm⁻¹ of zero counts as 15. The modes are the whole cell's, at the lower cutoff. Structures and charges are r²SCAN's. In, Ga and Zn count as bonded to O within 2.65, 2.35 and 2.5 Å, and to H within 2.45, 2.2 and 2.25. A bond to O is broken or made if it passes that by 0.15 Å on both sides. Coordinates are in Å from the O, the vacant site, the H or the middle of two H.", "film's_making": "The film is modelled by 7 cubic, periodic and stoichiometric cells of 162 atoms, with no surface and no hydrogen of their own. A learned potential cooled each from a melt, at 10 K/ps from 1,900 to 700 K, at no pressure. 1 more of this film's cells was dropped for beginning to crystallise. r²SCAN relaxed the cells to zero pressure, though a cube keeps a shear stress of about 1 GPa, and aged them: it put a vacancy (neutral, and +2) or a proton at each O, or a hydride beside each metal atom, relaxed, undid that and relaxed again, and kept any form that was over 0.04 eV lower with no O–O or metal–metal bond. A wider search can still find lower ones. A sputtered or ALD film isn't made so, and its structure may differ.", "known_errors": "At 34 sites r²SCAN's search was repeated with twice the effort and another seed. Of their 50 lowest barriers, 37 stayed within 0.05 eV. The rest moved by a median of 24%, and three several-fold, mostly as the defect began in another form. At the full cutoff and with opposite finite differences, 12 hops' r²SCAN prefactors moved by 0.08 of a decade (root mean square; 20%), but the harmonic approximation itself wasn't tested. Converged again in cells eight times as large, in r²SCAN at the lower cutoff, 61 barriers moved by 0.10 eV (root mean square; 12% of their mean), and most where the defect rearranges the film widely. Nine more had saddles whose filled level lay over r²SCAN's conduction edge or within 0.3 eV of it, and at least four of those ionised. Even with their electrons kept at the defect, the nine fell by 25% on average (17% in HSE06 at those structures), and two by over 75%. At the same structures, 31 r²SCAN barriers differed in VASP by 0.05 eV (root mean square; 6%). Against the RPA at the same structures, 36 barriers of defects with H were on average 12% lower in r²SCAN, and 7 to 8% in HSE06 and DD-PBE0, while HISS's scattered by 12%. For 24 of bare vacancies, the root mean square difference was 5% in HSE06 and DD-PBE0, 10% in r²SCAN and 14% in HISS.", "lab_check": "We found no measured barrier or rate that is known to be this defect's, so these values are unchecked. Models of films' anneals and transistors' drift that were built on like calculations have missed their tests against measurements.", "cell": {"atoms": "In30 Ga6 Zn36 O90", "side_Å": 12.75, "film's_density_g/cm³": 6.14}, "site": "cell 6, site 85, an O that was chosen beside its cell's widest void", "charges": [{"charge": "0", "start": {"hydrogen_is": "H₂", "hydrogen": [{"nearest_O_Å": 2.243, "other_H_Å": 0.75, "Bader_charge_e": 0.02}, {"nearest_O_Å": 2.205, "other_H_Å": 0.75, "Bader_charge_e": -0.04}]}, "search": "33 relaxations at neighbouring places, 31 NEBs and 31 saddles", "hops": [{"hop": "H₂ moves to another place", "saddles_on_the_way": 1, "H_moves_Å": [3.58, 3.57], "film's_change": {"furthest_move": "O by 0.16 Å"}, "saddle": {"its_unstable_mode_moves_most": "H", "hydrogen": [{"nearest_O_Å": 2.016, "other_H_Å": 0.752, "Bader_charge_e": -0.03}, {"nearest_O_Å": 1.869, "other_H_Å": 0.752, "Bader_charge_e": 0.0}], "atoms_within_3.5_Å_of_the_moving_H_xyz": "H 0.00 0.00 0.00; H -0.50 0.56 -0.06; O 0.83 -1.65 0.28; Zn -0.69 -1.58 1.48; Zn 0.75 0.95 -1.95; O -1.04 0.25 2.29; Zn 2.45 -0.53 0.51; O -0.95 1.75 -1.62; O 2.50 0.74 -0.99; Zn 0.71 1.44 2.56; Zn -0.58 3.02 -0.06; O 2.39 0.58 2.11; Ga 1.59 -2.95 -0.72; O -2.51 -2.22 0.97; Ga -2.57 1.30 1.98", "imaginary_wavenumber_cm⁻¹": 240}, "end": {"hydrogen_is": "H₂", "hydrogen": [{"nearest_O_Å": 2.161, "other_H_Å": 0.749, "Bader_charge_e": 0.04}, {"nearest_O_Å": 2.273, "its_metals": "Zn at 2.18 Å (4 O)", "other_H_Å": 0.749, "Bader_charge_e": -0.06}]}, "end_over_the_start_eV": {"r²SCAN": 0.59, "HSE06": 0.58, "DD-PBE0": 0.58, "HISS": 0.58, "HSE06, relaxed": 0.58}, "barrier_eV": {"r²SCAN": 0.88, "HSE06": 0.89, "DD-PBE0": 0.89, "HISS": 0.91, "HSE06, relaxed": 0.89}, "barrier's_range_across_methods": {"eV": 0.03, "percent_of_their_mean": 3}, "zero-point_change_eV": 0.01, "rates": {"100 °C": {"prefactor_THz": 7.7, "log10_of_the_rate_per_second": {"r²SCAN": 1.0, "HSE06": 0.8, "DD-PBE0": 0.9, "HISS": 0.6, "HSE06, relaxed": 0.9}, "range_in_decades": 0.4, "H's_rate_over_D's": 1.3}, "250 °C": {"prefactor_THz": 8.4, "log10_of_the_rate_per_second": {"r²SCAN": 4.5, "HSE06": 4.3, "DD-PBE0": 4.3, "HISS": 4.2, "HSE06, relaxed": 4.3}, "range_in_decades": 0.3, "H's_rate_over_D's": 1.3}, "400 °C": {"prefactor_THz": 8.6, "log10_of_the_rate_per_second": {"r²SCAN": 6.4, "HSE06": 6.3, "DD-PBE0": 6.3, "HISS": 6.1, "HSE06, relaxed": 6.3}, "range_in_decades": 0.2, "H's_rate_over_D's": 1.3}}}, {"hop": "from H₂ to one H on metal and a hydroxyl", "saddles_on_the_way": 1, "H_moves_Å": [1.75, 0.85], "film's_change": {"furthest_move": "O by 0.47 Å"}, "saddle": {"its_unstable_mode_moves_most": "H", "hydrogen": [{"nearest_O_Å": 1.186, "next_O_Å": 2.78, "between_those_O_Å": 3.06, "nearest_O's_metals": "In at 2.04 Å (5 O), In at 2.19 Å (5 O), In at 2.31 Å (6 O)", "other_H_Å": 1.061, "Bader_charge_e": 0.44}, {"nearest_O_Å": 2.176, "its_metals": "In at 2.12 Å (5 O)", "other_H_Å": 1.061, "Bader_charge_e": -0.42}], "atoms_within_3.5_Å_of_the_moving_H_xyz": "H 0.00 0.00 0.00; H 0.69 -0.18 0.79; O -0.32 -0.08 -1.14; In 1.76 -0.75 -0.95; O -1.47 -2.25 0.69; O -1.99 1.48 1.37; In -1.70 -1.92 -1.32; In -0.47 1.43 -2.51; Ga -0.97 2.83 0.82; O 2.94 0.92 -0.50; O 0.50 -2.70 -1.54; Zn 2.28 2.09 0.94; O 0.66 2.69 1.68; O -0.73 3.09 -1.04; O 2.50 -2.25 0.40; O -3.31 -0.37 -0.89", "imaginary_wavenumber_cm⁻¹": 1197}, "end": {"hydrogen_is": "one H on metal and a hydroxyl", "hydrogen": [{"nearest_O_Å": 0.985, "next_O_Å": 1.96, "between_those_O_Å": 2.92, "nearest_O's_metals": "In at 2.07 Å (5 O), In at 2.30 Å (5 O), In at 2.36 Å (6 O)", "other_H_Å": 2.212, "Bader_charge_e": 0.62}, {"nearest_O_Å": 2.505, "its_metals": "In at 1.79 Å (5 O)", "other_H_Å": 2.212, "Bader_charge_e": -0.39}]}, "end_over_the_start_eV": {"r²SCAN": 0.37, "HSE06": 0.33, "DD-PBE0": 0.33, "HISS": 0.4, "HSE06, relaxed": 0.34}, "barrier_eV": {"r²SCAN": 0.89, "HSE06": 0.89, "DD-PBE0": 0.89, "HISS": 1.0, "HSE06, relaxed": 0.89}, "barrier's_range_across_methods": {"eV": 0.11, "percent_of_their_mean": 12}, "zero-point_change_eV": -0.07, "rates": {"100 °C": {"prefactor_THz": 150.0, "log10_of_the_rate_per_second": {"r²SCAN": 2.2, "HSE06": 2.2, "DD-PBE0": 2.1, "HISS": 0.7, "HSE06, relaxed": 2.1}, "range_in_decades": 1.5, "H's_rate_over_D's": 5.1}, "250 °C": {"prefactor_THz": 40.0, "log10_of_the_rate_per_second": {"r²SCAN": 5.1, "HSE06": 5.0, "DD-PBE0": 5.0, "HISS": 4.0, "HSE06, relaxed": 5.0}, "range_in_decades": 1.1, "H's_rate_over_D's": 3.2}, "400 °C": {"prefactor_THz": 21.0, "log10_of_the_rate_per_second": {"r²SCAN": 6.7, "HSE06": 6.7, "DD-PBE0": 6.6, "HISS": 5.9, "HSE06, relaxed": 6.6}, "range_in_decades": 0.8, "H's_rate_over_D's": 2.6}}}, {"hop": "from H₂ to one H on metal and a hydroxyl", "saddles_on_the_way": 1, "H_moves_Å": [1.21, 1.8], "film's_change": {"furthest_move": "O by 1.62 Å", "move_over_0.5_Å": "2 O and 1 Zn", "bonds_broken": "2 Zn–O", "bonds_made": "1 Zn–O"}, "saddle": {"its_unstable_mode_moves_most": "H", "hydrogen": [{"nearest_O_Å": 1.18, "next_O_Å": 2.48, "between_those_O_Å": 2.84, "nearest_O's_metals": "Zn at 2.06 Å (4 O), In at 2.11 Å (6 O), In at 2.28 Å (6 O)", "other_H_Å": 1.056, "Bader_charge_e": 0.44}, {"nearest_O_Å": 2.228, "its_metals": "Zn at 1.78 Å (4 O)", "other_H_Å": 1.056, "Bader_charge_e": -0.4}], "atoms_within_3.5_Å_of_the_moving_H_xyz": "H 0.00 0.00 0.00; H 0.16 0.93 0.48; O -0.22 -1.10 -0.36; Zn -0.22 -1.69 1.62; Zn -1.04 1.31 1.74; O 0.72 0.83 -2.22; In -0.71 -0.91 -2.40; O -0.09 -0.15 2.72; Zn -2.82 -1.00 0.38; In 1.47 -2.59 -0.70; O -2.35 0.62 -1.98; O -2.88 0.70 1.20; O -1.41 2.91 0.51; O 1.44 -2.67 1.46; In 2.66 0.18 -2.17; O -2.07 -2.35 1.56; Zn 1.74 0.62 2.97", "imaginary_wavenumber_cm⁻¹": 817}, "end": {"hydrogen_is": "one H on metal and a hydroxyl", "hydrogen": [{"nearest_O_Å": 0.975, "next_O_Å": 2.12, "between_those_O_Å": 2.72, "nearest_O's_metals": "Zn at 2.10 Å (4 O), In at 2.16 Å (6 O), In at 2.30 Å (6 O)", "other_H_Å": 2.288, "Bader_charge_e": 0.6}, {"nearest_O_Å": 2.618, "its_metals": "Zn at 1.68 Å (3 O), Zn at 1.69 Å (4 O)", "other_H_Å": 2.288, "Bader_charge_e": -0.44}]}, "end_over_the_start_eV": {"r²SCAN": 0.38, "HSE06": 0.38, "DD-PBE0": 0.39, "HISS": 0.51, "HSE06, relaxed": 0.38}, "barrier_eV": {"r²SCAN": 1.01, "HSE06": 1.08, "DD-PBE0": 1.09, "HISS": 1.29, "HSE06, relaxed": 1.07}, "barrier's_range_across_methods": {"eV": 0.28, "percent_of_their_mean": 25}, "zero-point_change_eV": -0.07, "rates": {"100 °C": {"prefactor_THz": 120.0, "log10_of_the_rate_per_second": {"r²SCAN": 0.4, "HSE06": -0.5, "DD-PBE0": -0.7, "HISS": -3.3, "HSE06, relaxed": -0.4}, "range_in_decades": 3.7, "H's_rate_over_D's": 2.7}, "250 °C": {"prefactor_THz": 58.0, "log10_of_the_rate_per_second": {"r²SCAN": 4.0, "HSE06": 3.4, "DD-PBE0": 3.2, "HISS": 1.3, "HSE06, relaxed": 3.4}, "range_in_decades": 2.6, "H's_rate_over_D's": 2.4}, "400 °C": {"prefactor_THz": 36.0, "log10_of_the_rate_per_second": {"r²SCAN": 6.0, "HSE06": 5.5, "DD-PBE0": 5.4, "HISS": 3.9, "HSE06, relaxed": 5.5}, "range_in_decades": 2.1, "H's_rate_over_D's": 2.2}}}]}], "note_on_the_runs": "A run of rough relaxations has up to four, with the time of all and the steps of the longest.", "run_times": ["rough r²SCAN relaxations of a search, in our DFT code, 9 runs (164 atoms): 126 to 576 s each on 8 vCPUs (AMD EPYC).", "rough r²SCAN bands, with their saddles and descents, in our DFT code, 31 runs (164 atoms): 149 to 1,999 s each on 8 vCPUs (AMD EPYC, Intel Xeon).", "r²SCAN saddle search and single point, in our DFT code, 3 runs (164 atoms): 248 to 388 s each on 8 vCPUs (AMD EPYC).", "single points in HSE06, DD-PBE0, HISS, with the search for lower states, in our DFT code, 6 runs (164 atoms): 36 to 93 s each on one H200.", "HSE06 saddle search and single point, in our DFT code, 3 runs (164 atoms): 26 to 32 s each on one H200.", "r²SCAN relaxation and single point, in our DFT code, 3 runs (164 atoms): 181 to 230 s each on 8 vCPUs (AMD EPYC).", "HSE06 relaxation and single point, in our DFT code, 3 runs (164 atoms): 20 to 24 s each on one H200.", "the whole cell's rough r²SCAN force constants, by finite differences, in our DFT code, 4 runs (164 atoms): 153 to 168 s each on one H200."]}